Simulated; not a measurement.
{"title": "Ordered monolayers of R–SO₃H (R = butyl) on bare tetragonal SrTiO₃(001), SrO-ended", "method": "Plane-wave PAW DFT in VASP 6.6.1, at 0 K with no vibrations. rev-vdW-DF2 relaxed the structures, and r²SCAN+rVV10, optB88-vdW and BEEF-vdW are single points on those. The three vdW-DFs use VASP's recommended PAW datasets at 500 eV, and r²SCAN+rVV10 harder ones at 600 eV. The single points have real-space projectors, a dipole correction and on a metal a finer mesh of k-points than the relaxations. Smearing is Gaussian, of 0.15 eV on a metal and otherwise 0.03, and energies are extrapolated to none. At each density, rigid molecules with extended chains were packed from random starts, the learned potential PET-MAD-S with D3 relaxed and varied the best of those, and DFT relaxed the lowest few. The free molecule is the lowest of up to four conformers, with its chain extended. A second search on the potential began from the lowest arrangements of the heads and their protons that it had found with ethyl tails.", "known_errors": "This kind of calculation missed our marks against measured monolayers, each of which was compared at its measured density, or else at the one with the lowest energy per molecule. For 33 layers the change of work function was off by 0.5 to 0.6 eV (69 to 87%, by the functional), mostly too negative, which is about as poor as guessing one value. Only 8 of those were measured from a clean face, and there rev-vdW-DF2 was off by 0.4 eV (56%). The tilts of 22 were off by 23° (109%), mostly too large. The thicknesses of 13 were off by 18%, and the densities of 18 by 19%, both mostly too small. The energies are unchecked. A second, harder search of 55 random layers found a packing over 0.1 eV lower for 3 of them, by up to 0.3 eV (16%). It moved their changes of work function, which depend strongly on the packing, by about 0.14 eV (12%) on average, and by up to 1.6 eV. Finer k-points moved 16 layers' energies by at most 0.02 eV (0.3% on average). The layer is a perfect crystal with at most three molecules in its cell, on a flat face. So small a cell can space the heads unevenly, which overstates a layer's crowding. A real layer has disordered chains, domains and pinholes, and may rebuild the face, as thiolates do on Cu, Ag and Au by binding adatoms. The search started from the stated form of the head, with acidic protons free to move, so another form may be lower. No barrier to forming the layer, or to its falling apart, was calculated. The energies leave out the entropy that a gas loses on binding, and any solvent, so they don't by themselves say which density forms. ", "face": {"name": "bare tetragonal SrTiO₃(001), SrO-ended", "made": "The slab was cut from the bulk crystal, with 5 planes, of which the lowest 2 are held. Its back is bare and relaxed. It keeps the lattice constants of r²SCAN+rVV10, and was relaxed again in each layer's own cell.", "caveat": "This slab is the plain cut of the crystal's low-temperature form, and leaves out any reconstruction of the real face.", "known_error": "This slab is thin: with four more planes, one layer's change of work function grew by 0.29 eV (12%), and the energy moved by at most 0.05 eV (4%). "}, "molecule": {"formula": "C₄H₁₀O₃S", "smiles": "OS(=O)(=O)CCCC", "R": "butyl"}, "equation": "R–SO₃H → RSO₃* + H*", "notation": "* marks what is on the face, and a negative energy is downhill from the clean face and the gas. The H* is on one of the face's anions. A tilt is from the face's normal, and the thickness runs from the clean face's highest atom to each molecule's highest, both other than H, and is averaged over the cell's molecules. The change of work function is that of the vacuum level over the face, against that under the slab. It leaves out band bending.", "layers": [{"molecules_per_nm²": 4.95, "area_per_molecule_Å²": 20.2, "molecules_in_the_cell": 3, "k_points": "3×2", "energy_of_the_equation_per_molecule_eV": {"rev-vdW-DF2": -2.69, "r²SCAN+rVV10": -2.96, "optB88-vdW": -3.02, "BEEF-vdW": -2.39}, "energy_per_area_in_rev-vdW-DF2_eV_per_nm²": -13.3, "change_of_work_function_eV": {"rev-vdW-DF2": 1.94, "r²SCAN+rVV10": 2.15, "optB88-vdW": 1.97, "BEEF-vdW": 2.11}, "tilt_of_each_tail_degrees": [16, 33, 35], "thickness_Å": 7.7, "gauche_bonds_within_the_cell's_tails": 0, "each_molecule's_bonds_to_the_face_Å": ["O–Sr 2.61, O–Sr 2.72, O–Sr 2.86", "O–Sr 2.56, O–Sr 2.66, O–Sr 2.89, O–Sr 3.06", "O–Sr 2.52, O–Sr 2.54, O–Sr 2.61, O–Sr 2.78, O–Sr 2.88"], "packings_relaxed_with_the_potential": 480, "DFT's_other_packings_above_it_eV_per_molecule": [0.0, 0.01, 0.08]}, {"molecules_per_nm²": 3.3, "area_per_molecule_Å²": 30.3, "molecules_in_the_cell": 1, "k_points": "3×3", "energy_of_the_equation_per_molecule_eV": {"rev-vdW-DF2": -3.11, "r²SCAN+rVV10": -3.38, "optB88-vdW": -3.45, "BEEF-vdW": -2.97}, "energy_per_area_in_rev-vdW-DF2_eV_per_nm²": -10.3, "change_of_work_function_eV": {"rev-vdW-DF2": 1.11, "r²SCAN+rVV10": 1.28, "optB88-vdW": 1.13, "BEEF-vdW": 1.22}, "tilt_of_each_tail_degrees": [75], "thickness_Å": 5.3, "gauche_bonds_within_the_cell's_tails": 0, "each_molecule's_bonds_to_the_face_Å": ["O–Sr 2.65, O–Sr 2.73, O–Sr 2.74, O–Sr 2.82"], "packings_relaxed_with_the_potential": 231, "DFT's_other_packings_above_it_eV_per_molecule": [0.0, 0.07]}, {"molecules_per_nm²": 2.2, "area_per_molecule_Å²": 45.4, "molecules_in_the_cell": 2, "k_points": "2×2", "energy_of_the_equation_per_molecule_eV": {"rev-vdW-DF2": -3.2, "r²SCAN+rVV10": -3.44, "optB88-vdW": -3.49, "BEEF-vdW": -3.14}, "energy_per_area_in_rev-vdW-DF2_eV_per_nm²": -7.0, "change_of_work_function_eV": {"rev-vdW-DF2": 1.16, "r²SCAN+rVV10": 1.29, "optB88-vdW": 1.17, "BEEF-vdW": 1.23}, "tilt_of_each_tail_degrees": [78, 103], "thickness_Å": 4.8, "gauche_bonds_within_the_cell's_tails": 0, "each_molecule's_bonds_to_the_face_Å": ["O–Sr 2.66, O–Sr 2.70, O–Sr 2.77, O–Sr 2.92, O–Sr 2.93", "O–Sr 2.56, O–Sr 2.63"], "packings_relaxed_with_the_potential": 444, "DFT's_other_packings_above_it_eV_per_molecule": [0.01, 0.01, 0.01, 0.03, 0.05]}], "between_the_densities": {"molecules_per_nm²_with_the_lowest_energy_per_molecule": {"rev-vdW-DF2": 2.2, "r²SCAN+rVV10": 2.2, "optB88-vdW": 2.2, "BEEF-vdW": 2.2}, "one_density_is_within_0.05_eV_of_the_lowest_in_every_method": true, "energy_of_each_added_molecule_eV": {"from 2.20 to 3.30 per nm²": {"rev-vdW-DF2": -2.9, "r²SCAN+rVV10": -3.3, "optB88-vdW": -3.4, "BEEF-vdW": -2.6}, "from 3.30 to 4.95 per nm²": {"rev-vdW-DF2": -1.8, "r²SCAN+rVV10": -2.1, "optB88-vdW": -2.2, "BEEF-vdW": -1.2}}, "note": "An added molecule's energy is a small difference between two layers, which magnifies their errors several times."}, "structure_of_one_layer": {"molecules_per_nm²": 4.95, "cell_Å": [[5.502, 0.0, 0.0], [0.0, 11.005, 0.0], [0.0, 0.0, 36.0]], "atoms_Å": ["Sr 2.75 0.00 1.19 held", "Sr 5.50 2.75 1.19 held", "O 5.50 0.00 1.00 held", "O 2.75 2.75 1.00 held", "Ti 2.75 2.75 2.92 held", "Ti 5.50 0.00 2.92 held", "O 1.31 1.44 2.95 held", "O 4.19 4.06 2.96 held", "O 4.06 1.31 2.96 held", "O 1.44 4.19 2.95 held", "Sr 5.49 2.78 4.98", "Sr 2.74 -0.01 5.01", "O 2.77 2.60 4.95", "O -0.04 0.06 5.02", "Ti 5.53 -0.01 6.94", "Ti 2.79 2.80 6.86", "O 4.02 4.22 6.73", "O 1.48 1.24 7.06", "O 1.27 3.98 6.79", "O 4.23 1.49 7.19", "Sr 2.76 -0.05 8.94", "Sr 5.59 2.89 8.98", "O 5.63 -0.32 9.03", "O 2.67 3.14 8.88", "Sr 2.75 5.50 1.19 held", "Sr 5.50 8.26 1.19 held", "O 5.50 5.50 1.00 held", "O 2.75 8.25 1.00 held", "Ti 2.75 8.26 2.92 held", "Ti 5.50 5.50 2.92 held", "O 1.31 6.94 2.95 held", "O 4.19 9.57 2.96 held", "O 4.06 6.82 2.96 held", "O 1.44 9.69 2.95 held", "Sr 5.51 8.22 5.00", "Sr 2.75 5.52 4.97", "O 2.76 8.28 4.97", "O 0.01 5.57 4.88", "Ti 5.54 5.51 6.94", "Ti 2.77 8.25 6.88", "O 3.94 9.79 6.99", "O 1.54 6.75 6.92", "O 1.21 9.49 6.91", "O 4.25 7.05 6.95", "Sr 2.81 5.59 9.06", "Sr 5.55 8.07 9.23", "O 5.44 5.40 8.71", "O 2.58 8.18 9.02", "O 3.79 9.59 10.91", "S 4.59 9.44 12.18", "O 4.86 10.69 12.85", "O 5.82 8.68 11.87", "C 3.47 8.50 13.23", "C 3.74 8.63 14.72", "C 2.59 8.02 15.53", "C 2.80 8.14 17.04", "H 3.48 7.47 12.85", "H 2.47 8.91 12.98", "H 4.69 8.13 14.99", "H 3.86 9.69 14.98", "H 2.46 6.96 15.25", "H 1.65 8.53 15.24", "H 3.72 7.63 17.36", "H 1.96 7.71 17.60", "H 2.89 9.20 17.33", "O 3.59 1.57 10.88", "S 2.36 1.97 11.65", "O 1.20 1.49 10.82", "O 2.34 3.38 11.97", "C 2.28 1.06 13.18", "C 1.26 1.65 14.14", "C 1.13 0.73 15.36", "C 0.06 1.18 16.35", "H 3.30 1.07 13.58", "H 2.01 0.03 12.90", "H 1.57 2.66 14.45", "H 0.28 1.74 13.64", "H 2.11 0.65 15.88", "H 0.88 -0.29 15.00", "H 0.28 2.19 16.75", "H -0.02 0.49 17.21", "H -0.93 1.23 15.86", "O 6.72 6.10 10.96", "S 5.45 5.53 11.46", "O 5.20 4.12 11.13", "O 4.29 6.39 11.05", "C 5.61 5.59 13.24", "C 4.45 4.93 13.98", "C 4.67 4.94 15.49", "C 3.51 4.32 16.26", "H 5.75 6.65 13.49", "H 6.56 5.05 13.41", "H 3.50 5.44 13.73", "H 4.34 3.89 13.62", "H 4.83 5.98 15.84", "H 5.61 4.40 15.72", "H 2.57 4.87 16.08", "H 3.69 4.32 17.35", "H 3.34 3.28 15.95", "H 3.05 2.63 9.64", "H 2.93 8.46 9.91", "H 5.54 0.14 9.89"]}, "run_times": ["rev-vdW-DF2 relaxation of a molecule in VASP, with the learned potential PET-MAD-S choosing the steps, 3 runs (18 atoms): 219 to 421 s each on 32 vCPUs (AMD EPYC, Intel Xeon).", "single points of a molecule in VASP, in rev-vdW-DF2, optB88-vdW, BEEF-vdW (18 atoms): 311 s on 32 vCPUs (AMD EPYC).", "single points of a molecule in VASP, in r²SCAN+rVV10 (18 atoms): 372 s on 32 vCPUs (AMD EPYC).", "search over packings with the learned potential PET-MAD-S and D3, 12 runs (84 to 108 atoms): 852 to 2,017 s each on 32 vCPUs (AMD EPYC, Intel Xeon).", "rev-vdW-DF2 relaxation in VASP, with the learned potential PET-MAD-S choosing the steps, 12 runs (72 to 108 atoms): 662 to 2,407 s each on 32 vCPUs (AMD EPYC, Intel Xeon).", "rev-vdW-DF2 relaxation in VASP, with the learned potential PET-MAD-S choosing the steps, 7 runs (24 to 48 atoms): 347 to 1,151 s each on 16 vCPUs (AMD EPYC).", "single points in VASP, in rev-vdW-DF2, optB88-vdW, BEEF-vdW, 3 runs (72 to 108 atoms): 679 to 2,149 s each on 32 vCPUs (AMD EPYC).", "single points in VASP, in r²SCAN+rVV10, 6 runs (24 to 108 atoms): 366 to 2,238 s each on 32 vCPUs (AMD EPYC, Intel Xeon).", "single points in VASP, in rev-vdW-DF2, with spin, 2 runs (102 to 108 atoms): 614 to 1,149 s each on 32 vCPUs (AMD EPYC).", "single points in VASP, in rev-vdW-DF2, optB88-vdW, BEEF-vdW, 3 runs (24 to 48 atoms): 447 to 1,361 s each on 16 vCPUs (AMD EPYC).", "search over packings with the learned potential PET-MAD-S and D3, 6 runs (36 to 42 atoms): 134 to 475 s each on 16 vCPUs (AMD EPYC, Intel Xeon).", "single points in VASP, in rev-vdW-DF2, with spin (42 atoms): 372 s on 16 vCPUs (AMD EPYC)."]}